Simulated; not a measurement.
{"property": "segregation of a dopant, solute or vacancy to a planar fault", "host": "Ir", "host_structure": "fcc", "fault": "top of the slip by 1/6[1 1 -2] on (1 1 1)", "guest": "P on a site of Ir", "series": ["Guests on sites of Ir at the top of the slip by 1/6[1 1 -2] on (1 1 1) in fcc Ir"], "definition": "A segregation energy is that of the cell with the guest at a site, less that with it at the reference, 10.0 Å from the fault's middle. A negative one means that the fault binds the guest. The crystal has slipped by 0.58 of the vector, where its energy is highest, so a negative one lowers the barrier to slip.", "method": "r²SCAN, with plane waves and PAW, in a fixed periodic cell of 120 sites, in which the faults lie 22 Å apart and the guest 9.4 Å from its images. The learned potential PET-MAD, which knows no charge, relaxed 15 starts, with the guest or its neighbours pushed off each site. r²SCAN relaxed every atom, from each ideal site and from a form off it, keeping each start's symmetry, with each atomic plane's centre held sideways. The plane waves faded out smoothly about a cutoff of 570 eV, with Gaussian smearing of 0.2 eV, and energies are taken to zero width. It was relaxed on 4×4×1 k-points, and its energy is on 7×7×2. The DFT code's search for lower electronic states ran on each final structure, on the coarser mesh, and included magnetic ones. PBEsol and RPBE repeated the main sites as single points on r²SCAN's structures, at 330 and 330 eV. The structures were scaled by 0.996 for PBEsol and 1.011 for RPBE, which brings the pure host to that functional's own volume. There is no spin–orbit coupling, and no vibration or temperature. Neighbours are listed out to 3.32 Å, or to 1.22 times the nearest one's distance if that is more.", "known_errors": "These segregation energies haven't been checked against measurements. Wider or longer cells, or denser k-meshes, moved the energies of ten substitutional solutes in nonmagnetic elemental metals by 0.005 eV (5%) on average, and at most by 0.02. Larger cells weren't tried in compounds. A search with three times the starts and no symmetry changed one of 13 cases drawn at random, none of them an interstitial, by over 0.01 eV. That was Ni in TiN, by 0.06, which can leave its site in several directions. A metal's expansion is an estimate, corrected by the finer mesh's stress and a guessed stiffness, and can differ by 0.05 Å from its relaxed structure's.", "doubts": ["Some of these results are doubtful; see the notes after them."], "segregation_energy_on_the_site_nearest_the_fault's_middle_eV": {"r2SCAN": -0.474, "PBEsol": -0.448, "RPBE": -0.438}, "agreement": "The methods agree on the sign. They span 0.036, or 8% of their mean size.", "sites": [{"height_ang": -1.16, "segregation_energy_eV": {"r2SCAN": -0.474, "PBEsol": -0.448, "RPBE": -0.438}, "r2SCAN": {"without_the_guest": {"neighbours_ang": "2 Ir at 2.695, 3 Ir at 2.707, 6 Ir at 2.719, 1 Ir at 3.220", "bader_charge_e": -0.02}, "neighbours_ang": "1 Ir at 2.370, 2 Ir at 2.412, 1 Ir at 2.513, 1 Ir at 2.603, 1 Ir at 2.705, 1 Ir at 2.772, 1 Ir at 3.010, 1 Ir at 3.020, 1 Ir at 3.040, 1 Ir at 3.180, 1 Ir at 3.194, 1 Ir at 3.200", "move_off_the_site_ang": 0.43, "bader_charge_e": 0.18, "segregation_on_the_coarser_mesh_eV": -0.47}}, {"height_ang": -3.37, "segregation_energy_eV": {"r2SCAN": -0.322, "PBEsol": -0.269, "RPBE": -0.289}, "r2SCAN": {"without_the_guest": {"neighbours_ang": "3 Ir at 2.707, 9 Ir at 2.718", "bader_charge_e": 0.02}, "neighbours_ang": "1 Ir at 2.312, 1 Ir at 2.410, 1 Ir at 2.417, 1 Ir at 2.510, 1 Ir at 2.517, 1 Ir at 2.749, 1 Ir at 2.782, 1 Ir at 2.962, 1 Ir at 2.975, 1 Ir at 3.083, 1 Ir at 3.093, 1 Ir at 3.238", "move_off_the_site_ang": 0.53, "bader_charge_e": 0.24, "segregation_on_the_coarser_mesh_eV": -0.305}}, {"height_ang": -5.58, "segregation_energy_eV": {"r2SCAN": 0.035}, "r2SCAN": {"without_the_guest": {"neighbours_ang": "12 Ir at 2.718", "bader_charge_e": 0.0}, "neighbours_ang": "1 Ir at 2.422, 1 Ir at 2.432, 1 Ir at 2.470, 1 Ir at 2.480, 1 Ir at 2.608, 1 Ir at 2.712, 1 Ir at 2.743, 1 Ir at 2.857, 1 Ir at 2.986, 1 Ir at 2.997, 1 Ir at 3.050, 1 Ir at 3.057", "move_off_the_site_ang": 0.4, "bader_charge_e": 0.16, "segregation_on_the_coarser_mesh_eV": 0.047}}, {"height_ang": -7.8, "segregation_energy_eV": {"r2SCAN": -0.005}, "r2SCAN": {"without_the_guest": {"neighbours_ang": "12 Ir at 2.719", "bader_charge_e": 0.0}, "neighbours_ang": "1 Ir at 2.405, 1 Ir at 2.436, 1 Ir at 2.487, 1 Ir at 2.519, 1 Ir at 2.589, 1 Ir at 2.679, 1 Ir at 2.775, 1 Ir at 2.891, 1 Ir at 2.942, 1 Ir at 2.978, 1 Ir at 3.050, 1 Ir at 3.075", "move_off_the_site_ang": 0.4, "bader_charge_e": 0.16, "segregation_on_the_coarser_mesh_eV": 0.012}}, {"height_ang": -10.02, "role": "the reference", "stands_at_eV": 0.0, "r2SCAN": {"without_the_guest": {"neighbours_ang": "12 Ir at 2.719", "bader_charge_e": 0.0}, "neighbours_ang": "1 Ir at 2.393, 1 Ir at 2.455, 1 Ir at 2.482, 1 Ir at 2.555, 1 Ir at 2.579, 1 Ir at 2.633, 1 Ir at 2.822, 1 Ir at 2.898, 1 Ir at 2.905, 1 Ir at 2.976, 1 Ir at 3.023, 1 Ir at 3.085", "move_off_the_site_ang": 0.39, "bader_charge_e": 0.16}}], "change_in_the_fault's_energy_for_each_percent_of_those_sites_mJ_per_m2": {"about": "It's an estimate for dilute guests spread at random, with no segregation. One part sums the energies on the 6 atomic planes of Ir nearest the fault, and is uncertain by about 0.8, from the reference alone. The other is from the fault's own stress, as each per cent changes the lattice by −0.003%, taken as alike along all axes.", "r2SCAN": -38.1, "its_parts": {"from_the_sites": -38.1, "from_the_lattice": 0.0}}, "relaxation_volume_at_the_reference_from_the_cell's_pressure_r2SCAN_ang3": -0.1, "clean_fault_r2SCAN": {"energy_mJ_per_m2": 730, "expansion_along_the_normal_ang": 0.07, "volume_for_each_site_ang3": 14.26}, "perfect_crystal_r2SCAN": {"space_group": "Fm-3m (225)", "unstrained_cell_to_which_the_indices_refer": {"a_ang": 3.845, "b_ang": 3.845, "c_ang": 3.845, "alpha": 90.0, "beta": 90.0, "gamma": 90.0}, "bulk_modulus_at_fixed_shape_and_sites_GPa": 377}, "structures_r2SCAN": {"about": "The atoms are those nearest the guest, in Å from it, with z along the fault's normal.", "cell_ang": [[8.157, -4.709, 0.0], [0.0, 9.419, 0.0], [-0.571, 1.24, 22.269]], "at_a_height_of_-1.16_ang": ["P 0.000 0.000 0.000", "Ir 0.523 -0.905 2.127", "Ir 2.387 0.259 -0.223", "Ir 1.068 -2.152 -0.233", "Ir -0.825 1.437 1.890", "Ir -1.632 -2.015 -0.232", "Ir 1.062 -0.544 -2.428", "Ir 1.005 2.577 -0.194", "Ir -1.646 -0.546 -2.460", "Ir -0.294 1.795 -2.410", "Ir -3.019 0.272 -0.222", "Ir -1.727 2.656 -0.277", "Ir -2.237 -0.881 2.102", "Ir 1.877 1.484 2.125", "Ir -0.280 -2.901 -2.430", "Ir 2.424 1.799 -2.413", "Ir -0.859 -3.232 2.100", "Ir 3.226 -0.879 2.103", "Ir -2.989 1.795 -2.430", "Ir 1.866 -3.239 2.108", "Ir 3.770 -2.123 -0.219", "Ir -0.855 -0.090 4.289", "Ir -3.579 1.483 2.103", "Ir 0.502 3.846 2.112", "Ir -0.289 -4.472 -0.224", "Ir 2.445 -2.914 -2.424", "Ir 3.801 -0.555 -2.420", "Ir 1.866 -0.090 4.319", "Ir -2.994 -2.903 -2.424", "Ir -0.280 -1.337 -4.647"], "at_the_reference": ["P 0.000 0.000 0.000", "Ir -1.298 -0.574 -1.927", "Ir 1.443 -0.565 -1.904", "Ir -1.268 -2.108 0.327", "Ir 1.427 -2.094 0.329", "Ir 0.078 1.780 -1.864", "Ir -2.601 0.244 0.332", "Ir 2.791 0.244 0.333", "Ir 0.076 -1.350 2.564", "Ir -1.278 2.588 0.329", "Ir 1.443 2.582 0.332", "Ir -1.276 0.998 2.552", "Ir 1.430 1.000 2.544", "Ir 0.080 -2.932 -1.903", "Ir -2.639 1.792 -1.891", "Ir 2.792 1.789 -1.886", "Ir -2.634 -1.346 2.540", "Ir 2.783 -1.345 2.536", "Ir 0.076 3.338 2.532", "Ir 0.075 -1.354 -4.133", "Ir -2.649 -2.926 -1.907", "Ir -1.285 0.999 -4.125", "Ir -4.003 -0.573 -1.905", "Ir 2.800 -2.926 -1.903", "Ir 1.437 1.000 -4.119", "Ir 0.077 -4.483 0.318", "Ir -3.988 -2.129 0.323", "Ir -1.283 -3.713 2.534", "Ir 1.433 -3.714 2.534", "Ir -1.281 4.143 -1.901"]}, "notes_on_the_results": {"doubts": ["The guest lies 0.39 Å off its site at the reference, and not every direction was tried at each site. "]}, "run_times": ["r²SCAN relaxation of the perfect crystal, in the DFT code (1 atoms): 14 s on 8 vCPUs (AMD EPYC).", "r²SCAN single points of the perfect crystal, in the DFT code (10 atoms): 239 s on 8 vCPUs (AMD EPYC).", "r²SCAN relaxations and single points along a slip, in the DFT code, 2 runs (10 atoms): 245 to 1,993 s each on 16 vCPUs (AMD EPYC).", "a search of a guest's sites and forms on the learned potential PET-MAD (120 atoms): 71 s on 16 vCPUs (AMD EPYC).", "r²SCAN runs of the wide cell without a guest, in the DFT code, 2 runs (120 atoms): 227 to 1,418 s each on 16 vCPUs (AMD EPYC).", "r²SCAN relaxation and single point of a guest at one site, in the DFT code, 10 runs (120 atoms): 1,800 to 5,168 s each on 32 vCPUs (AMD EPYC, Intel Xeon).", "PBEsol search for the perfect crystal's volume, in the DFT code (1 atoms): 5 s on 8 vCPUs (AMD EPYC).", "PBEsol single points on r²SCAN's structures, in the DFT code, 3 runs (120 atoms): 1,175 to 2,171 s each on 16 vCPUs (AMD EPYC 9755, Intel Xeon).", "RPBE search for the perfect crystal's volume, in the DFT code (1 atoms): 4 s on 8 vCPUs (AMD EPYC).", "RPBE single points on r²SCAN's structures, in the DFT code, 3 runs (120 atoms): 1,027 to 2,053 s each on 16 vCPUs (Intel Xeon)."]}